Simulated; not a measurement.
{"series": "Pairs of an interstitial Li with a defect on a site of Ga in zinc-blende GaAs, at the charge 0", "what_changes": "the partner", "about": "These values are gathered from the members' own records, and the series may have further members that aren't given here. A pair of members is compared in the methods that have both. The methods disagree on it if two put it in opposite orders, each by more than any stated margin, and it's otherwise too close to tell if one is within that margin. Signs are counted likewise. A percentage is null where the mean size is within the margin. Agreement between methods doesn't show that they're right.", "quantities": [{"quantity": "the relaxation volume, in Å³", "methods_and_checks": ["Plane-wave PAW DFT, from supercells' stresses, with each method on its own lattice. Against measurements, and as a share of their mean size, HSE06 missed the volumes of 12 dopants in Si, Ge, GaAs and diamond by 20% on average, the pressure shifts of 16 levels in Si, Ge, GaAs and InP by 19%, and the traceless dipoles of 6 defects in Si and diamond by 26%, with every clear sign right. Most of those levels' shifts are largely the band's own. No other host was checked, and so no oxide or nitride."], "members": [{"member": "Be on a site of Ga", "HSE06": -6.4, "DD-r²SCAN": -5.3, "r²SCAN": -5.4}, {"member": "Cu on a site of Ga", "HSE06": 1.5, "DD-r²SCAN": 1.3, "r²SCAN": 1.1}, {"member": "Mg on a site of Ga", "HSE06": 14.4, "DD-r²SCAN": 14.7, "r²SCAN": 14.8}, {"member": "Zn on a site of Ga", "HSE06": 7.1, "DD-r²SCAN": 6.9, "r²SCAN": 6.8}], "agreement": {"margin": 0.7, "all methods": {"on_each_member's_sign": {"agree": 4, "disagree": 0}, "on_each_pair's_order": {"agree": 6, "disagree": 0}}, "DD-r²SCAN against HSE06": {"on_each_member's_sign": {"agree": 4, "disagree": 0}, "on_each_pair's_order": {"agree": 6, "disagree": 0}, "mean_difference": 0.25, "mean_absolute_difference_as_percent_of_the_mean_size": 6.1, "mean_absolute_difference_in_changes_between_members_as_percent_of_their_mean_size": 6.5}, "r²SCAN against HSE06": {"on_each_member's_sign": {"agree": 4, "disagree": 0}, "on_each_pair's_order": {"agree": 6, "disagree": 0}, "mean_difference": 0.175, "mean_absolute_difference_as_percent_of_the_mean_size": 7.1, "mean_absolute_difference_in_changes_between_members_as_percent_of_their_mean_size": 7.2}}}]}